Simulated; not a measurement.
{"material": "P2₁3 RuGe(100) on Fmmm Cs₂P₃(001)", "family": "junctions of semiconductors and insulators", "design": {"substrate": "Cs2P3", "film": "RuGe", "fit": 1}, "method": "One abrupt interface between two stoichiometric slabs in vacuum, at 0 K, with the film strained to the substrate. Indices are on the axes of each space group's standard setting. Each crystal was relaxed beforehand in r²SCAN+rVV10 in VASP. The learned potential PET-MAD ranked its faces and endings, and with D3 chose the arrangement, and but for magnetic metals and some other magnets set the film's thinning and inner displacements and each slab's far face, which DFT holds as they are. r²SCAN+rVV10 in our DFT code (PAW, 480 eV, dipole correction) relaxed up to 6 Å on each side of the interface, and the same atoms of each slab alone, for up to three pairs of endings. The values are those of the pair with the highest work of separation less the cost of its two cuts, which is the potential's less what the bare slabs gain in DFT. Band edges are those of the unstrained bulk crystals in HSE06, plus any spin–orbit shift from r²SCAN in VASP, lined up by the atoms' potentials in each slab's middle, and followed to the interface along any field there.", "check_against_measurements": {"summary": "The valence offsets were compared with published measurements on 103 pairs, whatever face was measured, and the conduction offsets on 40, many of them derived from measured gaps. They were 0.91 and 0.93 eV off (root mean square). Half of the valence offsets were within 0.38 eV, but 19 missed by over 1 eV, and the worst by 3.9 eV. Sorted afterwards, those with a face that is said to be made neutral by a partly filled plane, or with a warning of a field, did no better than predicting no change, and those with a gap of over 6 eV were about 1.2 eV off. The work and the dipole are unchecked. About a fifth of the library was added after this comparison: most of its magnets, ordered alloys and semimetals, every crystal of over 24 atoms, and those with Pr, Nd or a noble gas.", "properties": {"valence offset": {"bar": "missed, with a mean error in a change of 0.92 eV, against a bar of 0.35 and 1.76 for predicting no change", "least_change_taken_as_resolved": "0.95 eV"}, "conduction offset": {"bar": "missed, with a mean error in a change of 0.70 eV, against a bar of 0.35 and 1.42 for predicting no change", "least_change_taken_as_resolved": "0.95 eV"}}}, "known_limit": "Our DFT code often warns that a k-mesh, which is shifted off Γ, lacks the crystal's symmetry. For 107 bulk crystals with that warning, the HSE06 gaps were within 0.1 eV of VASP's. Its effect on the slabs is untested.", "warnings": ["Nothing tests how far the two crystals would react in time, or whether this interface could be grown. Other faces, endings or oxygen contents can give very different values."], "caution": "Some of these results are doubtful; see the notes after them.", "substrate": {"formula": "Cs2P3", "space_group": "Fmmm", "lattice_lengths_A": [9.42, 9.976, 14.971], "face": "(001)", "cells_in_the_ending": 1, "outer_planes_before_relaxing": "Cs, P at 1.6 Å, P₂ at 2.7 Å (the cut goes through a plane of Cs₂, and leaves it partly filled, with Cs)", "on_the_relaxed_bare_face": "each element's outermost atom lies at a depth of 0.0 Å for Cs and 1.2 Å for P", "hse06_gap_eV": 1.39, "r2scan_rvv10_gap_without_spin_orbit_coupling_eV": 1.02, "spin_orbit_coupling_included": true, "bare_ionisation_energy_eV": 1.55, "bare_electron_affinity_eV": 0.16}, "film": {"formula": "RuGe", "space_group": "P2_13", "lattice_lengths_A": [4.843, 4.843, 4.843], "face": "(100)", "cells_in_the_ending": 1, "outer_planes_before_relaxing": "RuGe, RuGe at 1.1 Å, RuGe at 2.5 Å", "on_the_relaxed_bare_face": "each element's outermost atom lies at a depth of 0.0 Å for Ge and 0.1 Å for Ru", "note": "The lattice lengths are the unstrained crystal's, and the bare levels the strained film's.", "hse06_gap_eV": 0.55, "r2scan_rvv10_gap_without_spin_orbit_coupling_eV": 0.19, "spin_orbit_coupling_included": true, "bare_ionisation_energy_eV": 4.94, "bare_electron_affinity_eV": 4.39}, "fit": "2 cells of RuGe(100) on 1 of Cs₂P₃(001), with [01-1] along [110], in 47.0 Å² and 110 atoms; the film is strained by +3.0% and −2.7% in the plane and +0.4% along its normal", "values": {"valence_offset_eV": -0.11, "conduction_offset_eV": -0.95, "work_of_separation_J_per_m2": 0.45, "shortest_distance_across_A": 3.68, "interface_dipole_eV": 3.28, "alignment": "between types I and II, as the two valence edges are nearly level"}, "standard_errors": {}, "definitions": {"valence_offset_eV": "The film's valence edge less the substrate's.", "conduction_offset_eV": "The film's conduction edge less the substrate's.", "work_of_separation_J_per_m2": "The energy to part the interface into two relaxed slabs, with the film still strained.", "shortest_distance_across_A": "The shortest distance between an atom of the substrate and one of the film.", "interface_dipole_eV": "How far joining raises the film's levels against the substrate's, from where a common vacuum level puts them."}, "search": ["the learned potential PET-MAD, with D3's dispersion, relaxed 32 placings, and has a work of separation of 0.56 J/m² for this one", "Cs₂P₃ ends, before relaxing and in one cell of its face, in Cs, P at 1.6 Å, P₂ at 2.7 Å (the cut goes through a plane of Cs₂, and leaves it partly filled, with Cs)", "RuGe ends, before relaxing and in one cell of its face, in RuGe, RuGe at 1.1 Å, RuGe at 2.5 Å", "RuGe is chiral, and the search may have laid it in either hand"], "other_endings": [], "bonding": "shortest distance across 3.68 Å (Ge–Cs, the film's atom first); contacts within 1.17 times their covalent radii and 0.7 Å of both atoms' shortest: Ge–Cs 8.5 per nm² at 3.68–4.18 Å, Ru–Cs 6.4 per nm² at 3.83–4.15 Å", "structure": {"cell_A": [[6.86, 0.0, 0.0], [0.393, 6.849, 0.0], [0.0, 0.0, 61.44]], "symbols": "Cs P P P Cs Cs P P P Cs Cs P P P Cs Cs P P P Cs Cs P P P Cs Cs P P P Cs Ru Ge Ge Ru Ru Ge Ge Ru Ru Ge Ge Ru Ru Ge Ge Ru Ru Ge Ge Ru Ru Ge Ge Ru Ru Ge Ge Ru Ru Ge Ge Ru Ru Ge Ge Ru Ru Ge Ge Ru Ru Ge Ge Ru Ru Ge Ge Ru Ru Ge Ge Ru Ru Ge Ge Ru Ru Ge Ge Ru Ru Ge Ge Ru Ru Ge Ge Ru Ru Ge Ge Ru Ru Ge Ge Ru Ru Ge Ge Ru", "substrate_atoms": 30, "positions_from_the_learned_potential_A": [[0.2, 3.43, 6.85], [3.63, 3.43, 8.23], [2.35, 4.76, 9.31], [4.9, 2.09, 9.31], [5.69, 5.44, 10.39], [1.57, 1.41, 10.39], [4.92, 2.1, 11.45], [2.33, 4.75, 11.45], [3.63, 3.42, 12.54], [3.43, 0.0, 14.13], [0.2, 3.42, 14.13], [0.0, 0.0, 15.71], [5.59, 1.35, 16.8], [1.66, 5.5, 16.8], [2.09, 1.97, 17.87], [5.16, 4.88, 17.87], [1.66, 5.5, 18.94], [5.59, 1.35, 18.94], [0.39, 6.85, 20.03], [7.06, 3.42, 21.61], [3.82, 6.85, 21.61], [3.63, 3.42, 23.2], [2.34, 4.74, 24.29], [4.9, 2.1, 24.29], [5.71, 5.44, 25.47], [1.52, 1.4, 25.48], [4.88, 2.1, 26.43], [2.35, 4.74, 26.42], [3.61, 3.42, 27.51], [7.02, 3.49, 29.25], [0.67, 2.07, 54.47], [2.81, 0.87, 54.59], [5.73, 0.35, 53.88], [1.49, 6.14, 53.55], [3.69, 0.32, 52.29], [1.27, 1.37, 52.18], [2.05, 5.38, 51.3], [6.64, 6.3, 51.13], [0.44, 1.98, 49.94], [2.9, 0.89, 49.72], [5.7, 0.32, 48.91], [1.52, 6.24, 48.71], [3.73, 0.26, 47.49], [1.24, 1.35, 47.29], [2.08, 5.35, 46.48], [6.65, 6.27, 46.28], [0.42, 1.99, 45.06], [2.9, 0.89, 44.85], [5.7, 0.32, 44.05], [1.52, 6.24, 43.85], [3.73, 0.26, 42.63], [1.24, 1.35, 42.42], [2.08, 5.35, 41.61], [6.65, 6.27, 41.42], [0.42, 1.99, 40.19], [2.9, 0.89, 39.99], [5.7, 0.32, 39.19], [1.52, 6.24, 38.99], [3.73, 0.26, 37.76], [1.24, 1.35, 37.56], [2.05, 5.36, 36.72], [6.64, 6.28, 36.54], [0.43, 1.94, 35.33], [2.87, 0.84, 35.18], [5.67, 0.29, 34.3], [1.54, 6.2, 34.18], [3.58, 0.22, 32.93], [1.29, 1.41, 32.63], [2.08, 5.33, 31.89], [6.74, 6.49, 32.0], [4.3, 5.49, 54.47], [6.44, 4.29, 54.59], [2.5, 3.77, 53.88], [4.72, 2.71, 53.55], [0.46, 3.75, 52.29], [4.9, 4.79, 52.18], [5.29, 1.95, 51.3], [3.01, 2.88, 51.13], [4.06, 5.41, 49.94], [6.53, 4.32, 49.72], [2.47, 3.74, 48.91], [4.75, 2.82, 48.71], [0.49, 3.68, 47.49], [4.87, 4.78, 47.29], [5.31, 1.93, 46.48], [3.02, 2.85, 46.28], [4.05, 5.41, 45.06], [6.53, 4.32, 44.85], [2.47, 3.74, 44.05], [4.75, 2.82, 43.85], [0.49, 3.68, 42.63], [4.87, 4.78, 42.42], [5.31, 1.93, 41.61], [3.02, 2.85, 41.42], [4.05, 5.41, 40.19], [6.53, 4.32, 39.99], [2.47, 3.74, 39.19], [4.75, 2.82, 38.99], [0.49, 3.68, 37.76], [4.87, 4.78, 37.56], [5.29, 1.94, 36.72], [3.01, 2.85, 36.53], [4.06, 5.38, 35.34], [6.5, 4.26, 35.2], [2.48, 3.72, 34.29], [4.8, 2.77, 34.15], [0.4, 3.7, 32.96], [4.94, 4.8, 32.6], [5.2, 1.79, 31.85], [3.11, 3.09, 31.98]], "relaxed_positions_A": [[0.2, 3.43, 6.85], [3.63, 3.43, 8.23], [2.35, 4.76, 9.31], [4.9, 2.09, 9.31], [5.69, 5.44, 10.39], [1.57, 1.41, 10.39], [4.92, 2.1, 11.45], [2.33, 4.75, 11.45], [3.63, 3.42, 12.54], [3.43, 0.0, 14.13], [0.2, 3.42, 14.13], [0.0, 0.0, 15.71], [5.59, 1.35, 16.8], [1.66, 5.5, 16.8], [2.09, 1.97, 17.87], [5.16, 4.88, 17.87], [1.66, 5.5, 18.94], [5.59, 1.35, 18.94], [0.39, 6.85, 20.03], [7.06, 3.42, 21.61], [3.82, 6.85, 21.61], [3.63, 3.42, 23.2], [2.31, 4.74, 24.29], [4.92, 2.1, 24.31], [5.68, 5.44, 25.45], [1.55, 1.41, 25.46], [4.88, 2.09, 26.45], [2.34, 4.76, 26.44], [3.6, 3.42, 27.53], [7.01, 3.51, 29.12], [0.67, 2.07, 54.45], [2.81, 0.87, 54.57], [5.73, 0.35, 53.86], [1.48, 6.14, 53.53], [3.69, 0.32, 52.27], [1.27, 1.36, 52.16], [2.05, 5.38, 51.28], [6.63, 6.3, 51.11], [0.43, 1.98, 49.92], [2.9, 0.89, 49.7], [5.7, 0.32, 48.89], [1.51, 6.24, 48.69], [3.72, 0.26, 47.47], [1.24, 1.35, 47.27], [2.07, 5.35, 46.46], [6.64, 6.27, 46.26], [0.42, 1.98, 45.04], [2.9, 0.89, 44.83], [5.7, 0.32, 44.03], [1.51, 6.24, 43.83], [3.72, 0.26, 42.61], [1.24, 1.35, 42.4], [2.07, 5.35, 41.59], [6.64, 6.27, 41.4], [0.42, 1.98, 40.17], [2.9, 0.89, 39.97], [5.7, 0.32, 39.17], [1.51, 6.24, 38.97], [3.72, 0.26, 37.74], [1.24, 1.35, 37.54], [2.05, 5.35, 36.7], [6.64, 6.27, 36.54], [0.44, 1.95, 35.33], [2.89, 0.86, 35.13], [5.72, 0.3, 34.28], [1.56, 6.21, 34.19], [3.63, 0.2, 32.92], [1.34, 1.35, 32.49], [2.05, 5.33, 31.89], [6.73, 6.5, 31.99], [4.29, 5.49, 54.45], [6.43, 4.29, 54.57], [2.49, 3.77, 53.86], [4.71, 2.71, 53.53], [0.46, 3.75, 52.27], [4.9, 4.79, 52.16], [5.28, 1.95, 51.28], [3.01, 2.87, 51.11], [4.06, 5.4, 49.92], [6.52, 4.32, 49.7], [2.46, 3.74, 48.89], [4.75, 2.82, 48.69], [0.49, 3.68, 47.47], [4.87, 4.78, 47.27], [5.3, 1.93, 46.46], [3.02, 2.85, 46.26], [4.04, 5.41, 45.04], [6.52, 4.32, 44.83], [2.46, 3.74, 44.03], [4.75, 2.82, 43.83], [0.49, 3.68, 42.61], [4.87, 4.78, 42.4], [5.3, 1.93, 41.59], [3.02, 2.85, 41.4], [4.04, 5.41, 40.17], [6.52, 4.32, 39.97], [2.46, 3.74, 39.17], [4.75, 2.82, 38.97], [0.49, 3.68, 37.74], [4.87, 4.78, 37.54], [5.28, 1.93, 36.7], [3.01, 2.85, 36.54], [4.07, 5.38, 35.33], [6.51, 4.28, 35.14], [2.49, 3.74, 34.27], [4.8, 2.78, 34.18], [0.41, 3.64, 32.94], [4.97, 4.76, 32.48], [5.24, 1.85, 31.89], [3.1, 3.09, 31.98]], "largest_force_eV_per_A": 0.044}, "notes_on_the_results": {"warnings": ["Cs₂P₃'s bare levels, and so the dipole, are those of its partly filled plane, and may be far from a real surface's. So may the line-up, where the crystals hardly bond.", "Alone, the slab of RuGe has states deep in its gap, as a face that isn't fully reconstructed does. Its bare levels, the dipole and the work may therefore be far from a real surface's, and so may the line-up where the crystals hardly bond."]}, "run_times": ["structure search with the learned potential PET-MAD and D3 (110 atoms): 138 s on 16 vCPUs (AMD EPYC).", "r²SCAN+rVV10 potentials and edges of a bulk crystal in our DFT code, 2 runs (8 to 10 atoms): 7 to 8 s each on 16 vCPUs (AMD EPYC).", "HSE06 band edges of a bulk crystal in our DFT code, 2 runs (8 to 10 atoms): 12 to 30 s each on 16 vCPUs (Intel Xeon).", "r²SCAN+rVV10 relaxation of a slab in our DFT code, 3 runs (30 to 110 atoms): 50 to 332 s each on 16 vCPUs (Intel Xeon).", "r²SCAN+rVV10 single point of a slab in our DFT code, 3 runs (30 to 110 atoms): 34 to 394 s each on 16 vCPUs (Intel Xeon)."]}